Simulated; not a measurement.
{"material": "amorphous Si₅₁Al₄₁Ti₈ oxide", "family": "silicate, aluminate and oxynitride glasses", "design": {"Al": 41, "Mg": 0, "Sr": 0, "La": 0, "Y": 0, "Sc": 0, "Ta": 0, "Ti": 8, "nitrogen": 0}, "nominal_atomic_percent": {"Si": 18.25, "Al": 14.67, "Ti": 2.86, "O": 64.22}, "method": "One small cell of this glass, which a learned potential quenched from the melt. r²SCAN in the DFT code relaxed the atoms without spin, in a cell whose volume the potential had set, and HSE06 was run on the result. A gap lies between a cell's highest filled and lowest empty levels at Γ, so tail and defect states count. The formation energy is from the elements' crystals and O₂ and N₂ molecules, with no correction. The quench is many orders of magnitude faster than any real melt's, and the glass has no hydrogen or pores, so a deposited film may be denser or lighter. This composition may crystallise or unmix when it is really melted.", "check_against_measurements": "None of these values has been checked against measurements.", "atoms_in_the_cell": {"Al": 12, "O": 52, "Si": 15, "Ti": 2}, "shows_crystalline_order": false, "formation_energy_ev_per_atom": -2.996, "r2scan_gap_ev": 3.291, "hse06_gap_ev": 4.646, "relaxation": {"converged": true, "steps": 10, "energy_change_ev": -0.104, "largest_force_left_ev_per_angstrom": 0.015}, "structure_from_the_learned_potential": {"cubic_cell_side_angstrom": 10.411, "positions_angstrom": {"Al": [[9.633, 7.396, 3.101], [8.24, 4.779, 1.753], [9.944, 5.226, 9.455], [9.91, 1.573, 5.077], [0.772, 6.099, 4.937], [9.172, 2.235, 2.598], [1.229, 3.184, 9.693], [1.569, 7.457, 8.544], [6.894, 7.529, 2.713], [7.237, 4.732, 9.12], [0.8, 4.705, 2.073], [1.522, 1.092, 2.386]], "O": [[0.408, 6.027, 3.196], [8.213, 8.42, 3.859], [2.686, 6.309, 7.913], [7.178, 3.393, 2.021], [7.201, 0.033, 5.318], [5.607, 0.701, 8.501], [0.539, 4.217, 8.279], [1.824, 2.128, 0.928], [0.809, 8.654, 7.387], [5.183, 8.577, 9.328], [8.725, 8.635, 6.711], [2.949, 2.934, 9.263], [10.238, 6.868, 8.853], [3.772, 1.51, 6.08], [2.279, 4.119, 2.699], [8.456, 5.006, 0.034], [6.05, 1.362, 3.237], [6.57, 7.98, 5.852], [0.772, 4.685, 0.28], [6.227, 6.108, 9.365], [0.244, 1.668, 3.45], [6.011, 1.442, 0.548], [1.701, 8.172, 10.125], [10.054, 8.044, 1.552], [8.047, 0.895, 9.264], [6.527, 3.162, 9.118], [6.495, 7.809, 1.073], [4.498, 3.001, 1.758], [2.257, 5.46, 5.434], [0.375, 7.885, 4.823], [0.013, 1.953, 9.486], [4.374, 6.764, 5.993], [8.593, 4.678, 7.979], [3.641, 0.215, 10.111], [4.497, 9.386, 5.186], [9.898, 2.733, 6.334], [6.151, 2.462, 5.706], [4.297, 3.504, 4.317], [9.998, 5.331, 5.919], [4.164, 4.192, 6.765], [2.981, 1.529, 3.208], [8.351, 1.994, 4.185], [9.035, 1.175, 1.251], [9.984, 10.339, 5.544], [10.03, 9.748, 9.929], [2.047, 9.961, 5.473], [5.437, 7.467, 3.614], [3.555, 9.769, 7.611], [1.34, 9.978, 1.665], [7.783, 8.211, 9.235], [8.145, 6.261, 2.657], [9.654, 3.875, 2.297]], "Si": [[0.658, 8.927, 0.685], [5.13, 7.87, 5.13], [3.399, 3.068, 3.077], [6.385, 7.623, 9.896], [4.512, 9.962, 8.902], [6.87, 1.453, 4.659], [7.782, 8.93, 5.406], [6.008, 2.309, 1.922], [9.856, 4.177, 7.015], [0.665, 9.189, 5.816], [3.356, 5.648, 6.58], [3.505, 10.307, 6.071], [4.563, 2.923, 5.816], [6.602, 1.6, 9.401], [9.426, 0.911, 10.131]], "Ti": [[9.313, 8.452, 8.403], [3.506, 1.953, 0.187]]}}, "structure_relaxed_by_dft": {"cubic_cell_side_angstrom": 10.411, "positions_angstrom": {"Al": [[9.646, 7.399, 3.107], [8.222, 4.791, 1.744], [9.924, 5.23, 9.451], [9.938, 1.589, 5.09], [0.806, 6.096, 4.927], [9.208, 2.225, 2.608], [1.225, 3.2, 9.686], [1.581, 7.458, 8.531], [6.897, 7.522, 2.709], [7.229, 4.752, 9.087], [0.793, 4.704, 2.075], [1.549, 1.055, 2.413]], "O": [[0.413, 6.026, 3.194], [8.218, 8.417, 3.871], [2.681, 6.288, 7.91], [7.099, 3.469, 1.994], [7.205, 0.038, 5.303], [5.594, 0.715, 8.505], [0.538, 4.229, 8.283], [1.854, 2.108, 0.951], [0.826, 8.639, 7.372], [5.184, 8.588, 9.333], [8.769, 8.637, 6.685], [2.949, 2.922, 9.276], [10.23, 6.876, 8.846], [3.787, 1.504, 6.08], [2.229, 4.075, 2.747], [8.431, 5.03, 0.022], [6.079, 1.39, 3.219], [6.573, 7.996, 5.9], [0.763, 4.688, 0.283], [6.178, 6.104, 9.328], [0.272, 1.686, 3.461], [5.949, 1.495, 0.527], [1.699, 8.183, 10.109], [10.046, 8.007, 1.529], [8.032, 0.896, 9.291], [6.547, 3.168, 9.073], [6.524, 7.786, 1.052], [4.44, 2.982, 1.775], [2.286, 5.445, 5.427], [0.395, 7.888, 4.804], [10.409, 1.968, 9.54], [4.378, 6.78, 6.013], [8.607, 4.7, 7.974], [3.603, 0.205, 10.09], [4.521, 9.388, 5.172], [9.91, 2.739, 6.35], [6.157, 2.459, 5.706], [4.283, 3.506, 4.329], [10.026, 5.35, 5.92], [4.189, 4.185, 6.78], [2.974, 1.497, 3.275], [8.368, 2.013, 4.195], [9.023, 1.158, 1.283], [10.022, 10.349, 5.521], [10.01, 9.746, 9.935], [2.068, 9.942, 5.468], [5.459, 7.457, 3.63], [3.583, 9.747, 7.592], [1.297, 9.961, 1.681], [7.775, 8.152, 9.191], [8.157, 6.266, 2.667], [9.635, 3.873, 2.271]], "Si": [[0.65, 8.915, 0.675], [5.148, 7.872, 5.147], [3.368, 3.043, 3.106], [6.36, 7.607, 9.881], [4.5, 9.971, 8.901], [6.882, 1.468, 4.645], [7.782, 8.928, 5.417], [5.971, 2.35, 1.915], [9.866, 4.196, 7.011], [0.679, 9.178, 5.814], [3.371, 5.646, 6.583], [3.523, 10.297, 6.058], [4.568, 2.922, 5.815], [6.592, 1.617, 9.396], [9.413, 0.907, 10.153]], "Ti": [[9.301, 8.445, 8.401], [3.49, 1.941, 0.183]]}}, "run_times": ["a learned potential's quench at 7 K/ps in LAMMPS, 4 melts to a run, 4 runs (397 to 402 atoms): 4,679 to 5,575 s each on 4 vCPUs (AMD EPYC, Intel Xeon).", "a learned potential's quench of 6 small cells in LAMMPS (81 atoms): 143 s on 4 vCPUs (AMD EPYC).", "r²SCAN relaxation, 6 runs (81 atoms): 20 to 84 s each on 16 vCPUs (AMD EPYC).", "r²SCAN single point, 6 runs (81 atoms): 5 to 9 s each on 16 vCPUs (AMD EPYC, Intel Xeon).", "HSE06 single point, 6 runs (81 atoms): 14 to 32 s each on 16 vCPUs (AMD EPYC, Intel Xeon)."]}